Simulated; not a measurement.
{"material": "Pnma Ni₂Si(001) on Pmc2₁ ScAlN₂(100) [wurtzite (11-20)]", "family": "metals on semiconductors and insulators", "design": {"substrate": "ScAlN2", "film": "Ni2Si", "fit": 1}, "method": "One abrupt interface between two stoichiometric slabs in vacuum, at 0 K, with the film strained to the substrate. Indices are on the axes of each space group's standard setting. Each crystal was relaxed beforehand in r²SCAN+rVV10 in VASP. The learned potential PET-MAD ranked its faces and endings, and with D3 chose the arrangement, and but for magnetic metals and some other magnets set the film's thinning and inner displacements and each slab's far face, which DFT holds as they are. r²SCAN+rVV10 in our DFT code (PAW, 480 eV, dipole correction) relaxed up to 6 Å on each side of the interface, and the same atoms of each slab alone, for up to three pairs of endings. The values are those of the pair with the highest work of separation less the cost of its two cuts, which is the potential's less what the bare slabs gain in DFT. Band edges are those of the unstrained bulk crystals in HSE06, plus any spin–orbit shift from r²SCAN in VASP, lined up by the atoms' potentials in each slab's middle, and followed to the interface along any field there.", "check_against_measurements": {"summary": "The barriers were compared with published measurements on 249 pairs, whatever face was measured and with a pair's two barriers related by its measured gap, and were 0.45 eV off for electrons and 0.53 for holes (root mean square), with the largest misses on wide gaps. Their differences between two substrates under one metal beat predicting none, though for electrons only narrowly without the gaps of over 5 eV, but those between two metals on one substrate didn't: they were 0.44 eV off against 0.38, though 70% of those measured at 0.2 eV or more had the right sign. The works were compared with those of 62 pairs, mostly from liquid drops on ceramics or glass and then raised by 28% (the median by which the solid metals' calculated surface energies exceed their liquids' measured surface tensions), and were 0.76 J/m² too high on average, most of all on nitrides, SiC and diamond, and their differences were worse than predicting none (1.04 against 0.54 J/m²). The dipole is unchecked. Where two metals' barriers were calculated to differ by 0.65 eV or more, the measured difference was typically a third of that, so a ranking of metals is the calculation's, and may not hold in real contacts. The 25 electron barriers that were calculated at 0.6 eV or less, with 1.5 eV or more for holes, were 0.5 eV too low on average. About a fifth of the library was added after this comparison: most of its magnets, ordered alloys and semimetals, every crystal of over 24 atoms, and those with Pr, Nd or a noble gas. Eleven electron barriers with those metals, seven of them Cr's, were then 0.77 eV off, or 0.43 without Cr on BN, which was 2.2 eV too low. Three more were stopped unfinished.", "properties": {"electron barrier": {"bar": "missed, with an error in a change of substrate of 0.63 eV, against a bar of 0.40 and 1.31 for predicting no change", "least_change_taken_as_resolved": "0.65 eV"}, "hole barrier": {"bar": "missed, with an error in a change of substrate of 0.80 eV, against a bar of 0.40 and 1.71 for predicting no change", "least_change_taken_as_resolved": "0.8 eV"}}, "failed": {"a barrier's change between two metals on one substrate": "an error of 0.44 eV, against a bar of 0.40 and 0.38 for predicting no change", "work of separation": "an error in a change of 1.04 J/m², against a bar of 0.45 and 0.54 for predicting no change"}}, "known_limit": "Against measurements of liquid metals on crystals with a gap, this method's works of separation did worse than predicting no change. They are those of ideal, clean faces, and can be many times the measured ones, above all on diamond, SiC and nitrides.", "warnings": ["Under this face, ScAlN₂'s ordered cell has planes with unlike shares of Sc and Al, where a random alloy's are alike. So its bare levels and the values belong to this ordering and ending, and needn't be the alloy's.", "ScAlN₂ is a small ordered cell, which stands for a crystal whose mixed atoms are usually disordered. Its gap and band edges may differ from a random one's by a few tenths of an eV.", "Nothing tests how far the two crystals would react in time, or whether this interface could be grown. Other faces, endings or oxygen contents can give very different values."], "caution": "Some of these results are doubtful; see the notes after them.", "substrate": {"formula": "ScAlN2", "space_group": "Pmc2_1", "lattice_lengths_A": [3.322, 5.916, 4.934], "face": "(100)", "cells_in_the_ending": 1, "outer_planes_before_relaxing": "Sc₂N₂, Al₂N₂ at 1.7 Å", "on_the_relaxed_bare_face": "each element's outermost atom lies at a depth of 0.0 Å for Sc, 0.1 Å for N and 1.7 Å for Al", "hse06_gap_eV": 4.21, "r2scan_rvv10_gap_without_spin_orbit_coupling_eV": 3.37, "spin_orbit_coupling_included": false, "bare_ionisation_energy_eV": 3.92, "bare_electron_affinity_eV": -0.29}, "film": {"formula": "Ni2Si", "space_group": "Pnma", "lattice_lengths_A": [4.913, 3.698, 6.996], "face": "(001)", "cells_in_the_ending": 1, "outer_planes_before_relaxing": "Ni, Si at 0.6 Å, Ni at 1.0 Å, Ni at 1.9 Å", "on_the_relaxed_bare_face": "each element's outermost atom lies at a depth of 0.0 Å for Ni and 0.5 Å for Si", "note": "The lattice lengths are the unstrained crystal's, and the bare levels the strained film's.", "bare_work_function_eV": 4.82}, "fit": "5 cells of Ni₂Si(001) on 3 of ScAlN₂(100), with [100] along [001], in 87.6 Å² and 264 atoms; the film is strained by +0.4% and −4.0% in the plane and +2.1% along its normal", "values": {"electron_barrier_eV": 2.51, "hole_barrier_eV": 1.7, "work_of_separation_J_per_m2": 2.5, "shortest_distance_across_A": 1.8, "interface_dipole_eV": 2.6}, "standard_errors": {}, "definitions": {"electron_barrier_eV": "The substrate's conduction edge less the Fermi level.", "hole_barrier_eV": "The Fermi level less the substrate's valence edge.", "work_of_separation_J_per_m2": "The energy to part the interface into two relaxed slabs, with the film still strained.", "shortest_distance_across_A": "The shortest distance between an atom of the substrate and one of the film.", "interface_dipole_eV": "How far joining raises the film's levels against the substrate's, from where a common vacuum level puts them."}, "search": ["the learned potential PET-MAD, with D3's dispersion, relaxed 96 placings of 6 pairs of endings, and has a work of separation of 2.65 J/m² for this one", "ScAlN₂ ends, before relaxing and in one cell of its face, in Sc₂N₂, Al₂N₂ at 1.7 Å", "Ni₂Si ends, before relaxing and in one cell of its face, in Ni, Si at 0.6 Å, Ni at 1.0 Å, Ni at 1.9 Å", "ScAlN₂'s indices are on its ordered cell's axes, and its (100) is the (11-20) face of its parent wurtzite"], "other_endings": ["in the same DFT with Ni₂Si ending in Ni, Si at 0.4 Å, Ni at 1.0 Å, Ni at 1.6 Å, which ranks 0.40 J/m² behind: electron barrier 2.11 eV, hole barrier 2.10 eV, dipole +2.75 eV and work of separation 2.01 J/m², with a bare work function of 4.57 eV for Ni₂Si and Si–N nearest across (its joined cell's furthest atom, of Ni, moved 0.98 Å; less sure, for states deep in a bare slab's gap)", "in the same DFT with ScAlN₂ ending in Al₂N₂, Sc₂N₂ at 1.7 Å and Ni₂Si ending in Ni, Si at 0.4 Å, Ni at 1.0 Å, Ni at 1.6 Å, which ranks 0.44 J/m² behind: electron barrier 1.60 eV, hole barrier 2.61 eV, dipole +0.35 eV and work of separation 1.98 J/m², with a bare ionisation energy of 6.83 eV for ScAlN₂, a bare work function of 4.57 eV for Ni₂Si and Si–N nearest across (its joined cell's furthest atom, of Si, moved 0.58 Å; less sure, for a field in a slab)"], "bonding": "shortest distance across 1.80 Å (Si–N, the film's atom first); contacts within 1.17 times their covalent radii and 0.7 Å of both atoms' shortest: Si–N 1.1 per nm² at 1.80 Å, Ni–N 5.7 per nm² at 1.83–2.01 Å, Ni–Sc 11.4 per nm² at 2.57–3.43 Å, Si–Sc 6.9 per nm² at 2.84–3.24 Å", "structure": {"cell_A": [[4.934, 0.0, 0.0], [0.0, 17.747, 0.0], [0.0, 0.0, 48.0]], "symbols": "Al Al N N Sc Sc N N Al Al N N Sc Sc N N Al Al N N Sc Sc N N Al Al N N Sc Sc N N Al Al N N Sc Sc N N Al Al N N Sc Sc N N Al Al N N Sc Sc N N Al Al N N Sc Sc N N Al Al N N Sc Sc N N Al Al N N Sc Sc N N Al Al N N Sc Sc N N Al Al N N Sc Sc N N Al Al N N Sc Sc N N Al Al N N Sc Sc N N Al Al N N Sc Sc N N Al Al N N Sc Sc N N Al Al N N Sc Sc N N Al Al N N Sc Sc N N Ni Si Ni Ni Si Ni Ni Si Ni Ni Si Ni Ni Si Ni Ni Si Ni Ni Si Ni Ni Si Ni Ni Si Ni Ni Si Ni Ni Si Ni Ni Si Ni Ni Si Ni Ni Si Ni Ni Si Ni Ni Si Ni Ni Si Ni Ni Si Ni Ni Si Ni Ni Si Ni Ni Si Ni Ni Si Ni Ni Si Ni Ni Si Ni Ni Si Ni Ni Si Ni Ni Si Ni Ni Si Ni Ni Si Ni Ni Si Ni Ni Si Ni Ni Si Ni Ni Si Ni Ni Si Ni Ni Si Ni Ni Si Ni Ni Si Ni Ni Si Ni Ni Si Ni Ni Si Ni", "substrate_atoms": 144, "positions_from_the_learned_potential_A": [[2.63, 3.69, 7.58], [0.17, 2.23, 7.58], [4.38, 3.84, 7.27], [1.92, 2.08, 7.27], [4.92, 4.91, 8.89], [2.46, 1.0, 8.89], [2.13, 4.82, 8.97], [4.6, 1.1, 8.97], [2.55, 3.89, 10.63], [0.09, 2.03, 10.63], [4.44, 3.8, 10.58], [1.97, 2.11, 10.58], [4.93, 4.88, 12.26], [2.46, 1.04, 12.26], [2.16, 4.83, 12.26], [4.63, 1.09, 12.26], [2.56, 3.9, 13.92], [0.09, 2.01, 13.92], [4.44, 3.78, 13.92], [1.97, 2.13, 13.92], [4.93, 4.88, 15.58], [2.46, 1.04, 15.58], [2.16, 4.83, 15.58], [4.63, 1.09, 15.58], [2.56, 3.9, 17.24], [0.09, 2.01, 17.24], [4.44, 3.78, 17.24], [1.97, 2.13, 17.24], [4.93, 4.88, 18.9], [2.46, 1.04, 18.9], [2.16, 4.83, 18.9], [4.63, 1.09, 18.9], [2.56, 3.9, 20.56], [0.09, 2.01, 20.56], [4.44, 3.78, 20.56], [1.97, 2.13, 20.56], [4.93, 4.91, 22.21], [2.45, 0.96, 22.15], [2.15, 4.86, 22.19], [4.59, 1.01, 22.14], [2.54, 3.85, 23.76], [0.02, 2.0, 23.7], [4.39, 3.73, 23.79], [1.9, 2.11, 23.71], [4.91, 4.5, 25.61], [2.04, 1.26, 25.5], [2.12, 4.55, 25.49], [4.68, 1.2, 25.45], [2.63, 9.6, 7.58], [0.17, 8.14, 7.58], [4.38, 9.75, 7.27], [1.92, 8.0, 7.27], [4.92, 10.83, 8.89], [2.46, 6.92, 8.89], [2.13, 10.73, 8.97], [4.6, 7.02, 8.97], [2.55, 9.81, 10.63], [0.09, 7.94, 10.63], [4.44, 9.72, 10.58], [1.97, 8.03, 10.58], [4.93, 10.79, 12.26], [2.46, 6.95, 12.26], [2.16, 10.75, 12.26], [4.63, 7.0, 12.26], [2.56, 9.82, 13.92], [0.09, 7.93, 13.92], [4.44, 9.7, 13.92], [1.97, 8.05, 13.92], [4.93, 10.79, 15.58], [2.46, 6.95, 15.58], [2.16, 10.75, 15.58], [4.63, 7.0, 15.58], [2.56, 9.82, 17.24], [0.09, 7.93, 17.24], [4.44, 9.7, 17.24], [1.97, 8.05, 17.24], [4.93, 10.79, 18.9], [2.46, 6.95, 18.9], [2.16, 10.75, 18.9], [4.63, 7.0, 18.9], [2.56, 9.82, 20.56], [0.09, 7.93, 20.56], [4.44, 9.7, 20.56], [1.97, 8.05, 20.56], [4.92, 10.76, 22.28], [2.48, 6.97, 22.23], [2.17, 10.71, 22.25], [4.63, 7.02, 22.18], [2.56, 9.74, 23.93], [0.1, 7.84, 23.87], [4.45, 9.63, 24.0], [1.99, 7.93, 24.0], [4.91, 10.71, 25.72], [2.4, 6.66, 25.62], [2.1, 10.8, 25.43], [4.61, 6.54, 25.2], [2.63, 15.52, 7.58], [0.17, 14.06, 7.58], [4.38, 15.67, 7.27], [1.92, 13.91, 7.27], [4.92, 16.75, 8.89], [2.46, 12.83, 8.89], [2.13, 16.65, 8.97], [4.6, 12.93, 8.97], [2.55, 15.72, 10.63], [0.09, 13.86, 10.63], [4.44, 15.63, 10.58], [1.97, 13.94, 10.58], [4.93, 16.71, 12.26], [2.46, 12.87, 12.26], [2.16, 16.66, 12.26], [4.63, 12.92, 12.26], [2.56, 15.73, 13.92], [0.09, 13.84, 13.92], [4.44, 15.62, 13.92], [1.97, 13.96, 13.92], [4.93, 16.71, 15.58], [2.46, 12.87, 15.58], [2.16, 16.66, 15.58], [4.63, 12.92, 15.58], [2.56, 15.73, 17.24], [0.09, 13.84, 17.24], [4.44, 15.62, 17.24], [1.97, 13.96, 17.24], [4.93, 16.71, 18.9], [2.46, 12.87, 18.9], [2.16, 16.66, 18.9], [4.63, 12.92, 18.9], [2.56, 15.73, 20.56], [0.09, 13.84, 20.56], [4.44, 15.62, 20.56], [1.97, 13.96, 20.56], [4.93, 16.66, 22.24], [2.45, 12.86, 22.24], [2.14, 16.62, 22.21], [4.63, 12.91, 22.2], [2.53, 15.78, 23.92], [0.08, 13.87, 23.84], [4.42, 15.66, 24.0], [1.97, 13.99, 23.93], [4.88, 16.76, 25.67], [2.38, 12.85, 25.6], [2.05, 16.94, 25.39], [4.6, 12.76, 25.31], [0.13, 17.48, 40.73], [1.33, 1.51, 40.19], [3.62, 1.51, 39.84], [2.05, 17.48, 38.97], [4.31, 17.48, 38.6], [0.64, 1.51, 37.85], [3.1, 1.51, 37.34], [1.86, 17.48, 36.64], [4.49, 17.48, 36.28], [1.16, 1.51, 35.39], [3.81, 1.52, 35.04], [2.56, 17.49, 34.34], [0.1, 17.49, 33.77], [1.34, 1.52, 33.07], [3.63, 1.51, 32.71], [2.02, 17.51, 31.8], [4.33, 17.53, 31.38], [0.65, 1.52, 30.63], [3.11, 1.51, 30.23], [1.82, 17.46, 29.42], [4.49, 17.59, 28.88], [1.41, 1.53, 28.16], [4.22, 1.54, 27.16], [2.63, 17.22, 27.26], [0.13, 3.29, 40.73], [1.33, 5.06, 40.19], [3.62, 5.06, 39.84], [2.05, 3.29, 38.97], [4.31, 3.29, 38.6], [0.64, 5.06, 37.85], [3.1, 5.06, 37.34], [1.86, 3.28, 36.64], [4.49, 3.29, 36.28], [1.16, 5.05, 35.39], [3.81, 5.07, 35.04], [2.56, 3.29, 34.34], [0.1, 3.29, 33.77], [1.34, 5.07, 33.07], [3.63, 5.03, 32.73], [2.01, 3.27, 31.8], [4.32, 3.25, 31.39], [0.62, 5.03, 30.76], [3.1, 5.04, 30.29], [1.89, 3.32, 29.4], [4.5, 3.19, 28.89], [1.23, 5.21, 28.3], [3.76, 5.23, 28.12], [2.67, 3.54, 27.1], [0.13, 6.84, 40.73], [1.33, 8.61, 40.19], [3.62, 8.61, 39.84], [2.05, 6.83, 38.97], [4.31, 6.84, 38.6], [0.64, 8.61, 37.85], [3.1, 8.61, 37.34], [1.86, 6.83, 36.64], [4.49, 6.84, 36.28], [1.16, 8.6, 35.39], [3.81, 8.62, 35.04], [2.56, 6.84, 34.34], [0.1, 6.84, 33.77], [1.34, 8.62, 33.07], [3.62, 8.62, 32.76], [2.01, 6.84, 31.84], [4.34, 6.83, 31.57], [0.64, 8.65, 30.79], [3.1, 8.65, 30.32], [1.95, 6.88, 29.53], [4.57, 6.92, 29.35], [1.21, 8.54, 28.23], [3.6, 8.55, 27.96], [4.75, 6.93, 26.99], [0.13, 10.39, 40.73], [1.33, 12.16, 40.19], [3.62, 12.16, 39.84], [2.05, 10.38, 38.97], [4.31, 10.38, 38.6], [0.64, 12.16, 37.85], [3.1, 12.16, 37.34], [1.86, 10.38, 36.64], [4.49, 10.39, 36.28], [1.16, 12.15, 35.39], [3.81, 12.17, 35.04], [2.56, 10.39, 34.34], [0.1, 10.39, 33.77], [1.34, 12.17, 33.07], [3.63, 12.16, 32.76], [2.03, 10.39, 31.84], [4.32, 10.38, 31.49], [0.63, 12.13, 30.81], [3.08, 12.13, 30.36], [1.83, 10.38, 29.48], [4.48, 10.36, 29.09], [1.21, 12.24, 28.33], [3.6, 12.21, 28.14], [2.58, 10.41, 27.24], [0.13, 13.93, 40.73], [1.33, 15.71, 40.19], [3.62, 15.71, 39.84], [2.05, 13.93, 38.97], [4.31, 13.93, 38.6], [0.64, 15.71, 37.85], [3.1, 15.71, 37.34], [1.86, 13.93, 36.64], [4.49, 13.94, 36.28], [1.16, 15.7, 35.39], [3.81, 15.72, 35.04], [2.56, 13.94, 34.34], [0.1, 13.94, 33.77], [1.34, 15.71, 33.07], [3.63, 15.76, 32.72], [2.02, 13.95, 31.85], [4.33, 13.95, 31.56], [0.64, 15.75, 30.76], [3.12, 15.76, 30.22], [1.96, 13.93, 29.56], [4.57, 13.9, 29.34], [1.17, 15.53, 28.24], [3.75, 15.46, 27.96], [4.72, 13.69, 26.9]], "relaxed_positions_A": [[2.63, 3.69, 7.58], [0.17, 2.23, 7.58], [4.38, 3.84, 7.27], [1.92, 2.08, 7.27], [4.92, 4.91, 8.89], [2.46, 1.0, 8.89], [2.13, 4.82, 8.97], [4.6, 1.1, 8.97], [2.55, 3.89, 10.63], [0.09, 2.03, 10.63], [4.44, 3.8, 10.58], [1.97, 2.11, 10.58], [4.93, 4.88, 12.26], [2.46, 1.04, 12.26], [2.16, 4.83, 12.26], [4.63, 1.09, 12.26], [2.56, 3.9, 13.92], [0.09, 2.01, 13.92], [4.44, 3.78, 13.92], [1.97, 2.13, 13.92], [4.93, 4.88, 15.58], [2.46, 1.04, 15.58], [2.16, 4.83, 15.58], [4.63, 1.09, 15.58], [2.56, 3.9, 17.24], [0.09, 2.01, 17.24], [4.44, 3.78, 17.24], [1.97, 2.13, 17.24], [4.93, 4.88, 18.9], [2.46, 1.04, 18.9], [2.16, 4.83, 18.9], [4.63, 1.09, 18.9], [2.56, 3.9, 20.56], [0.09, 2.01, 20.56], [4.44, 3.78, 20.56], [1.97, 2.13, 20.56], [4.91, 4.92, 22.22], [2.44, 0.96, 22.16], [2.14, 4.87, 22.18], [4.58, 1.01, 22.14], [2.53, 3.85, 23.75], [0.01, 1.99, 23.71], [4.39, 3.72, 23.78], [1.89, 2.11, 23.71], [4.89, 4.5, 25.59], [2.06, 1.27, 25.51], [2.09, 4.53, 25.47], [4.65, 1.21, 25.46], [2.63, 9.6, 7.58], [0.17, 8.14, 7.58], [4.38, 9.75, 7.27], [1.92, 8.0, 7.27], [4.92, 10.83, 8.89], [2.46, 6.92, 8.89], [2.13, 10.73, 8.97], [4.6, 7.02, 8.97], [2.55, 9.81, 10.63], [0.09, 7.94, 10.63], [4.44, 9.72, 10.58], [1.97, 8.03, 10.58], [4.93, 10.79, 12.26], [2.46, 6.95, 12.26], [2.16, 10.75, 12.26], [4.63, 7.0, 12.26], [2.56, 9.82, 13.92], [0.09, 7.93, 13.92], [4.44, 9.7, 13.92], [1.97, 8.05, 13.92], [4.93, 10.79, 15.58], [2.46, 6.95, 15.58], [2.16, 10.75, 15.58], [4.63, 7.0, 15.58], [2.56, 9.82, 17.24], [0.09, 7.93, 17.24], [4.44, 9.7, 17.24], [1.97, 8.05, 17.24], [4.93, 10.79, 18.9], [2.46, 6.95, 18.9], [2.16, 10.75, 18.9], [4.63, 7.0, 18.9], [2.56, 9.82, 20.56], [0.09, 7.93, 20.56], [4.44, 9.7, 20.56], [1.97, 8.05, 20.56], [4.91, 10.76, 22.29], [2.46, 6.97, 22.24], [2.16, 10.7, 22.26], [4.61, 7.02, 22.18], [2.55, 9.74, 23.93], [0.08, 7.84, 23.87], [4.44, 9.63, 24.01], [1.97, 7.93, 24.01], [4.91, 10.72, 25.72], [2.38, 6.65, 25.62], [2.09, 10.81, 25.43], [4.56, 6.54, 25.18], [2.63, 15.52, 7.58], [0.17, 14.06, 7.58], [4.38, 15.67, 7.27], [1.92, 13.91, 7.27], [4.92, 16.75, 8.89], [2.46, 12.83, 8.89], [2.13, 16.65, 8.97], [4.6, 12.93, 8.97], [2.55, 15.72, 10.63], [0.09, 13.86, 10.63], [4.44, 15.63, 10.58], [1.97, 13.94, 10.58], [4.93, 16.71, 12.26], [2.46, 12.87, 12.26], [2.16, 16.66, 12.26], [4.63, 12.92, 12.26], [2.56, 15.73, 13.92], [0.09, 13.84, 13.92], [4.44, 15.62, 13.92], [1.97, 13.96, 13.92], [4.93, 16.71, 15.58], [2.46, 12.87, 15.58], [2.16, 16.66, 15.58], [4.63, 12.92, 15.58], [2.56, 15.73, 17.24], [0.09, 13.84, 17.24], [4.44, 15.62, 17.24], [1.97, 13.96, 17.24], [4.93, 16.71, 18.9], [2.46, 12.87, 18.9], [2.16, 16.66, 18.9], [4.63, 12.92, 18.9], [2.56, 15.73, 20.56], [0.09, 13.84, 20.56], [4.44, 15.62, 20.56], [1.97, 13.96, 20.56], [4.92, 16.66, 22.25], [2.44, 12.86, 22.25], [2.13, 16.61, 22.21], [4.62, 12.91, 22.2], [2.53, 15.79, 23.91], [0.08, 13.87, 23.83], [4.42, 15.66, 23.99], [1.96, 13.99, 23.92], [4.9, 16.76, 25.66], [2.38, 12.85, 25.59], [2.05, 16.96, 25.37], [4.58, 12.77, 25.29], [0.2, 17.49, 40.75], [1.4, 1.52, 40.21], [3.69, 1.52, 39.86], [2.13, 17.49, 38.99], [4.39, 17.49, 38.62], [0.72, 1.51, 37.86], [3.18, 1.52, 37.36], [1.93, 17.49, 36.66], [4.56, 17.49, 36.3], [1.23, 1.51, 35.41], [3.88, 1.52, 35.06], [2.64, 17.49, 34.36], [0.17, 17.49, 33.79], [1.42, 1.52, 33.09], [3.71, 1.52, 32.71], [2.04, 17.51, 31.81], [4.3, 17.52, 31.35], [0.65, 1.52, 30.7], [3.12, 1.51, 30.19], [1.79, 17.47, 29.44], [4.49, 17.57, 28.88], [1.39, 1.54, 28.18], [4.22, 1.54, 27.17], [2.61, 17.23, 27.27], [0.2, 3.29, 40.75], [1.4, 5.07, 40.21], [3.69, 5.07, 39.86], [2.13, 3.29, 38.99], [4.39, 3.29, 38.62], [0.72, 5.06, 37.86], [3.18, 5.07, 37.36], [1.93, 3.29, 36.66], [4.56, 3.29, 36.3], [1.23, 5.06, 35.41], [3.88, 5.07, 35.06], [2.64, 3.29, 34.36], [0.17, 3.29, 33.79], [1.42, 5.07, 33.09], [3.69, 5.02, 32.74], [2.03, 3.28, 31.81], [4.3, 3.26, 31.36], [0.63, 5.04, 30.81], [3.11, 5.05, 30.25], [1.86, 3.31, 29.43], [4.5, 3.21, 28.91], [1.24, 5.21, 28.32], [3.79, 5.23, 28.11], [2.65, 3.57, 27.11], [0.2, 6.84, 40.75], [1.4, 8.62, 40.21], [3.69, 8.61, 39.86], [2.13, 6.84, 38.99], [4.39, 6.84, 38.62], [0.72, 8.61, 37.86], [3.18, 8.61, 37.36], [1.93, 6.84, 36.66], [4.56, 6.84, 36.3], [1.23, 8.61, 35.41], [3.88, 8.62, 35.06], [2.64, 6.84, 34.36], [0.17, 6.84, 33.79], [1.42, 8.62, 33.09], [3.69, 8.63, 32.76], [2.04, 6.84, 31.85], [4.33, 6.84, 31.57], [0.65, 8.65, 30.83], [3.1, 8.66, 30.27], [1.94, 6.89, 29.54], [4.59, 6.93, 29.35], [1.21, 8.54, 28.23], [3.62, 8.55, 27.93], [4.77, 6.92, 26.96], [0.2, 10.39, 40.75], [1.4, 12.16, 40.21], [3.69, 12.16, 39.86], [2.13, 10.39, 38.99], [4.39, 10.39, 38.62], [0.72, 12.16, 37.86], [3.18, 12.16, 37.36], [1.93, 10.39, 36.66], [4.56, 10.39, 36.3], [1.23, 12.16, 35.41], [3.88, 12.17, 35.06], [2.64, 10.39, 34.36], [0.17, 10.39, 33.79], [1.42, 12.17, 33.09], [3.69, 12.16, 32.77], [2.05, 10.39, 31.85], [4.31, 10.39, 31.47], [0.63, 12.15, 30.86], [3.09, 12.12, 30.33], [1.79, 10.37, 29.5], [4.47, 10.35, 29.07], [1.22, 12.23, 28.35], [3.64, 12.22, 28.13], [2.56, 10.42, 27.25], [0.2, 13.94, 40.75], [1.4, 15.71, 40.21], [3.69, 15.71, 39.86], [2.13, 13.94, 38.99], [4.39, 13.94, 38.62], [0.72, 15.71, 37.86], [3.18, 15.71, 37.36], [1.93, 13.94, 36.66], [4.56, 13.94, 36.3], [1.23, 15.71, 35.41], [3.88, 15.72, 35.06], [2.64, 13.94, 34.36], [0.17, 13.94, 33.79], [1.42, 15.72, 33.09], [3.69, 15.77, 32.72], [2.04, 13.96, 31.86], [4.32, 13.96, 31.56], [0.65, 15.75, 30.8], [3.12, 15.77, 30.18], [1.94, 13.93, 29.57], [4.57, 13.9, 29.35], [1.17, 15.53, 28.26], [3.77, 15.46, 27.94], [4.75, 13.69, 26.9]], "largest_force_eV_per_A": 0.023}, "notes_on_the_results": {"warnings": ["Alone, the slab of ScAlN₂ has states deep in its gap, as a face that isn't fully reconstructed does. Its bare levels, the dipole and the work may therefore be far from a real surface's, and so may the line-up where the crystals hardly bond.", "The joined cell has rearranged, moving an atom of Ni in Ni₂Si by 2.2 Å, and another search could end elsewhere."]}, "run_times": ["structure search with the learned potential PET-MAD and D3 (264 atoms): 1,026 s on 16 vCPUs (AMD EPYC).", "r²SCAN+rVV10 potentials and edges of a bulk crystal in our DFT code (8 atoms): 4 s on 16 vCPUs (AMD EPYC).", "HSE06 band edges of a bulk crystal in our DFT code (8 atoms): 5 s on 16 vCPUs (AMD EPYC).", "r²SCAN+rVV10 relaxation of a slab in our DFT code, 7 runs (120 to 264 atoms): 115 to 1,483 s each on 16 vCPUs (AMD EPYC).", "r²SCAN+rVV10 single point of a slab in our DFT code, 3 runs (264 atoms): 450 to 621 s each on 60 vCPUs (Intel Xeon).", "r²SCAN+rVV10 single point of a slab in our DFT code, 4 runs (120 to 144 atoms): 179 to 381 s each on 16 vCPUs (AMD EPYC, Intel Xeon)."]}